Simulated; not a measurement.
{"formula": "Ni2Rh2GeSi", "space_group": "Pmc2_1", "property": "Bader charges", "method": {"name": "r²SCAN, with Bader's analysis of the density", "program": "our DFT code", "known_error": "In our tests on over 100 crystals, our DFT code's and VASP's mean charges of an element differed by 0.01 e in the median, and by about 0.3 e at most, in perchlorates, where our DFT code's match a calculation with all the electrons."}, "notes": ["Sites are numbered by element in the order of the structure's list, and are given only where an element's atoms differ by 0.05 e or more.", "A Bader charge is not an oxidation state: in a salt it's usually smaller, and in an alloy it also counts how the atoms share the space.", "Our own script averages the atoms' charges, and gives any maximum of the density on a bond between two like atoms of a non-metal or metalloid to those atoms.", "Electrons between the atoms, as in an electride, count as an atom's unless the density has a maximum there."], "structure": {"cell": {"a": 3.685, "b": 7.076, "c": 5.689}, "sites": [["Ni", "2a", 0, 0.2001, 0], ["Ni", "2b", 0.5, 0.3135, 0.2862], ["Rh", "2a", 0, 0.4327, 0.6131], ["Rh", "2b", 0.5, 0.077, 0.6914], ["Ge", "2a", 0, 0.1223, 0.3971], ["Si", "2b", 0.5, 0.3774, 0.895]], "relaxed_in": "r²SCAN", "starting_structure": "a guess, made by putting other elements into another crystal's structure, and relaxing or resizing it with learned potentials"}, "values": {"mean_charges_e": {"Ni": -0.16, "Rh": -0.36, "Ge": 0.29, "Si": 0.75}, "charges_of_unlike_sites_e": {"Ni1": -0.13, "Ni2": -0.19}, "mean_basin_volumes_Å3": {"Ni": 10.9, "Rh": 15.3, "Ge": 12.0, "Si": 9.8}}, "ground_state": {"method": "r²SCAN", "program": "our DFT code", "energy_above_hull_meV_per_atom": 2, "magnetic_order": "none"}, "run_times": {"this_property": ["Our DFT code, r²SCAN single point with Bader charges (12 atoms, 600 k-points): 1.9 min on 4 vCPUs (AMD EPYC)."]}}